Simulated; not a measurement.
{"subject": "Diffusion of B as an interstitial along the (112)[1-10] symmetric tilt boundary of MoSi2 (C11b)", "series": ["Interstitials diffusing along the (112)[1-10] symmetric tilt boundary of MoSi2 (C11b), in which the moving element changes", "Diffusion of B as an interstitial along grain boundaries of MoSi2 (C11b), in which the boundary changes"], "method": "Plane-wave PAW r²SCAN, at a cutoff of 450 eV, with no spin–orbit coupling, zero-point energy, tunnelling or entropy. The periodic cell has 168 sites and one defect, 9.1 Å from its images. Its size is fixed, as are the atoms at its second boundary, 14.1 Å away. The perfect crystal's cell has 81 sites, and meshes that are about as dense. The perfect crystal's lowest form was also relaxed in r²SCAN in a cell of 432 sites. That changes its lowest energy by -0.38 eV in r²SCAN, -0.33 eV in PBEsol and -0.31 eV in RPBE, and the segregation energies count from there. The perfect crystal's barriers are still the smaller cell's. A learned potential proposed the defect's forms and the hops between them, some of several atoms at once, within about 4.5 Å of the boundary. An optimiser of ours then relaxed on r²SCAN's forces the forms that might be lowest, and the forms and saddles of the lowest routes, aiming at 0.03 eV/Å, on 5 k-points and with a Gaussian smearing of 0.25 eV. Those runs had no spin. For some lesser hop it found only a path that stays under the route's top, and no saddle. Hops in which atoms pass from site to site in a ring round the cell, or that take an antisite about half its width from the rest of the defect, were left out. Each relaxed hop was traced from end to end, in steps that move no atom by more than about 1 Å, so a short one may have no points but its ends and its top. No frequencies were calculated. Each energy is a single point on 24 k-points, with a search for lower electronic states, extrapolated from a smearing of 0.15 eV. There the program solves a few k-points and interpolates to the rest, and the search's trials take a coarser mesh. The other methods are such single points on r²SCAN's deciding structures, on 24 k-points, scaled to their own volume of MoSi2: PBEsol (300 eV, lengths × 0.9978) and RPBE (300 eV, lengths × 1.0101). Lengths, charges and moments are r²SCAN's. A route is a chain of hops that carries B on without end, at least partly along the named direction, and its migration barrier is its highest point over that defect's lowest form. Each migration barrier counts from the lowest state in its own cell, so where the boundary binds the mover it can have a higher one than the crystal and still carry more.", "known_errors": "In random cases without a gap, a second search, twice as hard and on another potential, changed the easiest direction's value by 0.03 eV on average (2% of the mean value), and by over 0.1 eV in 4 of 32, and the other direction's by 0.02 eV on average (1% of the mean value), and by over 0.1 eV in 3 of 32. In tests, mostly of metals' grain boundaries, a new search in a cell of about twice the area changed the easiest direction's value by 0.15 eV on average (8% of the mean value), and by over 0.1 eV in 7 of 12, and the other direction's by 0.13 eV on average (6% of the mean value), and by over 0.1 eV in 3 of 11. One ordered boundary or interface at 0 K isn't a real one, which is more disordered and has many routes. In MoSi2 and WSi2 a defect's energy can converge slowly with the cell's size. So a weak binding's sign may differ at a lower coverage. ", "lab_check": "Too few measurements could be compared to pass or fail our migration barriers in conducting compounds. The mean error of r²SCAN was 1.56 eV for 3 loosely measured activation energies of guests in films of TiN (205% of their size, with all of ours too high). Such measurements disagree widely, and a film may have open gaps between its grains.", "clean_boundary": {"method": "r²SCAN", "crystal": "C11b", "disorientation_deg": 60.05, "energy_J_m2": 1.623, "excess_volume_A": 0.39, "work_of_separation_J_m2": 3.45, "roomiest_hole_radius_A": 2.3, "roomiest_hole_radius_in_the_bulk_A": 1.73, "repeat_in_coincidence_cells": 1, "found_by": "A search of 1,605 trials on interatomic potentials, ranked by the learned PET-MAD, varied the grains' slide, the boundary's number of atoms and its repeat, at the crystal's composition. r²SCAN relaxed the lowest candidates, and this is the lowest of those that ended soundly, or the simplest that ties with it."}, "doubts": ["Some of these results are doubtful; see the notes after them."], "in_the_perfect_crystal": [{"defect": "B as an interstitial", "searched": {"PET-MAD": {"starts": 30, "forms": 3, "paths": 15}, "r²SCAN": {"forms": 2, "paths": 1, "further_tops_looked_at": 1}}, "forms": [{"form": "A", "B": {"neighbours_A": {"Si": [1.99, 1.99, 1.99, 1.99], "Mo": [2.48, 2.49, 2.49, 2.49]}, "next_atom_beyond_those_A": 3.63, "Voronoi_volume_A3": 8.9, "Bader_charge_e": -2.36}, "over_the_lowest_form_eV": {"r²SCAN": 0.0}}, {"form": "B", "B": {"neighbours_A": {"Mo": [1.91, 1.91], "Si": [2.11, 2.11, 2.11, 2.11]}, "next_atom_beyond_those_A": 3.11, "Voronoi_volume_A3": 8.6, "Bader_charge_e": -1.7}, "over_the_lowest_form_eV": {"r²SCAN": 1.64}}], "main_hops": [{"hop": 1, "between_forms": ["A", "B"], "atoms_that_move_A": [["B", 1.95]], "B_at_the_top": {"neighbours_A": {"Si": [1.96, 1.96, 2.49, 2.5, 2.53, 2.54], "Mo": [2.02, 2.02]}, "next_atom_beyond_those_A": 3.51, "Voronoi_volume_A3": 9.0, "Bader_charge_e": -1.57}, "top_over_its_two_ends_eV": {"r²SCAN": [2.15, 0.51]}, "top_over_the_lowest_form_eV": {"r²SCAN": 2.15}}], "lowest_route_in_any_direction": {"hops_in_a_repeat": 4, "repeat_A": 7.82, "highest_hop": 1, "migration_barrier_eV": {"r²SCAN": 2.15, "PBEsol": 1.95, "RPBE": 1.8}}}], "at_the_boundary": [{"defect": "B as an interstitial", "searched": {"PET-MAD": {"starts": 57, "forms": 41, "paths": 662}, "r²SCAN": {"forms": 13, "paths": 8, "further_tops_looked_at": 39}}, "forms": [{"form": "A", "B": {"height_A": 0.0, "neighbours_A": {"Mo": [2.17, 2.17, 2.29, 2.29], "Si": [2.25, 2.25]}, "next_atom_beyond_those_A": 2.9, "Voronoi_volume_A3": 11.1}, "over_the_lowest_form_eV": {"r²SCAN": 0.0}}, {"form": "B", "B": {"height_A": 0.0, "neighbours_A": {"Si": [2.09, 2.09, 2.1, 2.1], "Mo": [2.49, 2.55, 2.55, 2.67]}, "next_atom_beyond_those_A": 3.53, "Voronoi_volume_A3": 11.1, "Bader_charge_e": -1.78}, "over_the_lowest_form_eV": {"r²SCAN": 0.18}}, {"form": "C", "B": {"height_A": 1.31, "neighbours_A": {"Si": [2.0, 2.09, 2.12, 2.24, 2.52], "Mo": [2.44, 2.44, 2.45]}, "next_atom_beyond_those_A": 3.25, "Voronoi_volume_A3": 10.3, "Bader_charge_e": -1.48}, "antisites": ["B on Si"], "atoms_between_sites": ["Si", "Si"], "host_atoms_well_off_their_sites": 2, "over_the_lowest_form_eV": {"r²SCAN": 0.47}}, {"form": "D", "B": {"height_A": 0.0, "neighbours_A": {"Si": [1.96, 2.01, 2.01]}, "next_atom_beyond_those_A": 2.34, "Voronoi_volume_A3": 11.3, "Bader_charge_e": -1.82}, "atoms_between_sites": ["B", "Si", "Si"], "host_atoms_well_off_their_sites": 2, "over_the_lowest_form_eV": {"r²SCAN": 0.65}}, {"form": "E", "B": {"height_A": 0.17, "neighbours_A": {"Si": [1.98, 2.21], "Mo": [2.26, 2.31, 2.41, 2.57]}, "next_atom_beyond_those_A": 3.36, "Voronoi_volume_A3": 13.2, "Bader_charge_e": -1.1}, "atoms_between_sites": ["B", "Si"], "host_atoms_well_off_their_sites": 1, "over_the_lowest_form_eV": {"r²SCAN": 1.2}}, {"form": "F", "B": {"height_A": 0.04, "neighbours_A": {"Si": [1.99, 2.01, 2.06]}, "next_atom_beyond_those_A": 2.41, "Voronoi_volume_A3": 12.0, "Bader_charge_e": -1.79}, "atoms_between_sites": ["B", "Si"], "host_atoms_well_off_their_sites": 1, "over_the_lowest_form_eV": {"r²SCAN": 1.21}}, {"form": "G", "B": {"height_A": 1.8, "neighbours_A": {"Si": [2.09, 2.21, 2.45, 2.69], "Mo": [2.27, 2.32, 2.58, 2.71]}, "next_atom_beyond_those_A": 3.13, "Voronoi_volume_A3": 12.0, "Bader_charge_e": -0.83}, "antisites": ["B on Si"], "atoms_between_sites": ["Si"], "host_atoms_well_off_their_sites": 1, "over_the_lowest_form_eV": {"r²SCAN": 1.75}}], "main_hops": [{"hop": 1, "between_forms": ["F", "D"], "atoms_that_move_A": [["Si", 1.5], ["Si", 1.12]], "Si_at_the_top": {"height_A": 0.39, "neighbours_A": {"B": [1.93]}, "next_atom_beyond_those_A": 2.41, "Voronoi_volume_A3": 14.5, "Bader_charge_e": 0.59}, "top_over_its_two_ends_eV": {"r²SCAN": [0.14, 0.69]}, "top_over_the_lowest_form_eV": {"r²SCAN": 1.35}}, {"hop": 2, "between_forms": ["C", "E"], "atoms_that_move_A": [["Si", 1.86], ["B", 1.75]], "B_at_the_top": {"height_A": 0.66, "neighbours_A": {"Si": [2.0, 2.13], "Mo": [2.18, 2.44, 2.46]}, "next_atom_beyond_those_A": 2.83, "Voronoi_volume_A3": 13.0, "Bader_charge_e": -1.2}, "top_over_its_two_ends_eV": {"r²SCAN": [0.89, 0.16]}, "top_over_the_lowest_form_eV": {"r²SCAN": 1.36}}, {"hop": 3, "between_forms": ["E", "A"], "atoms_that_move_A": [["Si", 1.47], ["B", 0.8]], "B_at_the_top": {"height_A": 0.66, "neighbours_A": {"Si": [2.0, 2.13], "Mo": [2.17, 2.43, 2.45]}, "next_atom_beyond_those_A": 2.84, "Voronoi_volume_A3": 13.0, "Bader_charge_e": -1.2}, "top_over_its_two_ends_eV": {"r²SCAN": [0.16, 1.36]}, "top_over_the_lowest_form_eV": {"r²SCAN": 1.36}}, {"hop": 4, "between_forms": ["B", "F"], "atoms_that_move_A": [["Si", 2.41]], "Si_at_the_top": {"height_A": 0.37, "neighbours_A": {"Si": [2.16], "B": [2.25], "Mo": [2.31, 2.42, 2.55, 2.72]}, "next_atom_beyond_those_A": 3.23, "Voronoi_volume_A3": 14.7}, "top_over_its_two_ends_eV": {"r²SCAN": [1.52, 0.49]}, "top_over_the_lowest_form_eV": {"r²SCAN": 1.7}}, {"hop": 5, "between_forms": ["B", "G"], "atoms_that_move_A": [["B", 2.15], ["Si", 1.71]], "B_at_the_top": {"height_A": 1.02, "neighbours_A": {"Si": [2.07, 2.1], "Mo": [2.24]}, "next_atom_beyond_those_A": 2.49, "Voronoi_volume_A3": 13.1, "Bader_charge_e": -1.01}, "top_over_its_two_ends_eV": {"r²SCAN": [1.92, 0.34]}, "top_over_the_lowest_form_eV": {"r²SCAN": 2.1}}, {"hop": 6, "between_forms": ["G", "G"], "atoms_that_move_A": [["Si", 2.35]], "Si_at_the_top": {"height_A": 0.7, "neighbours_A": {"B": [1.83]}, "next_atom_beyond_those_A": 2.33, "Voronoi_volume_A3": 13.1, "Bader_charge_e": 0.64}, "top_over_its_two_ends_eV": {"r²SCAN": [0.76, 0.76]}, "top_over_the_lowest_form_eV": {"r²SCAN": 2.51}}], "lowest_route_along_[1-10]": {"hops_in_a_repeat": 5, "repeat_A": {"[1-10]": 4.53, "[11-1]": 0.0}, "highest_hop": 6, "migration_barrier_eV": {"r²SCAN": 2.51, "PBEsol": 2.64, "RPBE": 2.34}}, "lowest_route_along_[11-1]": {"hops_in_a_repeat": 6, "repeat_A": {"[1-10]": 0.0, "[11-1]": 4.52}, "highest_hop": 4, "migration_barrier_eV": {"r²SCAN": 1.7, "PBEsol": 1.82, "RPBE": 1.69}}}], "result": {"in the perfect crystal": {"migration_barrier_eV": {"r²SCAN": 2.15, "PBEsol": 1.95, "RPBE": 1.8}}, "along [1-10]": {"migration_barrier_eV": {"r²SCAN": 2.51, "PBEsol": 2.64, "RPBE": 2.34}}, "along [11-1]": {"migration_barrier_eV": {"r²SCAN": 1.7, "PBEsol": 1.82, "RPBE": 1.69}}, "segregation_energy_eV_negative_if_bound": {"r²SCAN": -1.33, "PBEsol": -1.48, "RPBE": -1.37}, "easiest_top_over_the_lowest_state_in_the_perfect_crystal_eV": {"r²SCAN": 0.36, "PBEsol": 0.34, "RPBE": 0.33}, "easiest_direction_less_the_perfect_crystal_eV": {"r²SCAN": -0.45, "PBEsol": -0.12, "RPBE": -0.1}, "agreement": "The methods agree on the sign. In r²SCAN, PBEsol and RPBE the migration barrier is lower along the boundary. They span 0.35 eV, or 78% of the largest.", "with_the_segregation_energy_counted": {"about": "That difference plus the segregation energy is the change in the activation energy of the flux that this defect carries, while it's dilute and in equilibrium with the perfect crystal. A strongly bound one soon fills its sites, and then gains less. Another defect may carry more.", "easiest_direction_less_the_perfect_crystal_eV": {"r²SCAN": -1.79, "PBEsol": -1.61, "RPBE": -1.47}, "agreement": "The methods agree on the sign. In r²SCAN, PBEsol and RPBE that flux has a lower activation energy along the boundary. They span 0.32 eV, or 18% of the largest."}, "log10_rates": {"about": "The common logarithm of (kT/h) exp(−E/kT), per second, with that migration barrier as E. The prefactor is assumed, and entropies and correlation are left out, so it may be off by a few powers of ten. It's for a defect that is already there.", "at_100_C": {"easiest direction": {"r²SCAN": -10.1, "PBEsol": -11.7, "RPBE": -9.9, "spread": 1.8}, "perfect crystal": {"r²SCAN": -16.1, "PBEsol": -13.4, "RPBE": -11.4, "spread": 4.7}}, "at_400_C": {"easiest direction": {"r²SCAN": 0.4, "PBEsol": -0.5, "RPBE": 0.5, "spread": 1.0}, "perfect crystal": {"r²SCAN": -2.9, "PBEsol": -1.5, "RPBE": -0.3, "spread": 2.6}}}}, "structures": {"of": "B as an interstitial, at the boundary, relaxed in r²SCAN", "cell_A": [[9.056, 0.0, 0.0], [4.528, 9.0347, 0.0], [0.0, 0.0, 28.2001]], "boundary_at_z_A": 14.1, "symbols": "Mo Si Si Si Si Mo Si Si Si Si Mo Si Si Si Si Mo Si Si Si Si Mo Si Si Mo Si Si Mo Si Si Mo Si Si Mo Si Si Mo Si Si Mo Si Si Mo Si Si Mo Si Si Mo Si Si Mo Si Si Mo Si Si Mo Mo Si Si Mo Si Si Mo Si Si Mo Si Si Mo Si Si Mo Si Si Mo Si Si Mo Si Si Mo Si Si Mo Si Si Mo Si Si Mo Si Si Mo Mo Si Si Mo Si Si Mo Si Si Mo Si Si Mo Si Si Mo Si Si Mo Si Si Mo Si Si Mo Si Si Mo Si Si Mo Si Si Mo Si Si Mo Mo Si Si Mo Si Si Mo Si Si Mo Si Si Mo Si Si Mo Si Si Mo Si Si Mo Si Si Mo Si Si Mo Si Si Mo Si Si Mo Si Si Mo B", "lowest_form_A": [[1.13, 0.52, 0.0], [3.4, 4.01, 1.13], [1.13, 2.73, 1.34], [1.13, 2.73, 26.86], [3.4, 4.01, 27.07], [5.66, 0.52, 0.0], [7.92, 4.01, 1.13], [5.66, 2.73, 1.34], [5.66, 2.73, 26.86], [7.92, 4.01, 27.07], [5.66, 5.03, 0.0], [7.92, 8.53, 1.13], [5.66, 7.25, 1.34], [5.66, 7.25, 26.86], [7.92, 8.53, 27.07], [10.19, 5.03, 0.0], [12.45, 8.53, 1.13], [10.19, 7.25, 1.34], [10.19, 7.25, 26.86], [12.45, 8.53, 27.07], [3.4, 1.69, 2.2], [1.13, 0.56, 2.74], [3.4, 3.96, 3.55], [1.13, 2.82, 4.09], [3.4, 1.7, 4.74], [1.13, 0.55, 5.4], [3.4, 3.96, 6.09], [1.13, 2.84, 6.69], [3.4, 1.69, 7.39], [1.13, 0.57, 8.01], [3.4, 3.97, 8.68], [1.13, 2.81, 9.3], [3.38, 1.71, 10.01], [1.13, 0.57, 10.54], [3.41, 3.97, 11.34], [1.13, 2.83, 11.96], [3.43, 1.76, 12.73], [1.13, 0.5, 12.97], [3.28, 3.96, 14.1], [1.13, 0.5, 15.23], [3.43, 1.76, 15.47], [1.13, 2.83, 16.24], [3.41, 3.97, 16.86], [1.13, 0.57, 17.66], [3.38, 1.71, 18.19], [1.13, 2.81, 18.9], [3.4, 3.97, 19.52], [1.13, 0.57, 20.19], [3.4, 1.69, 20.81], [1.13, 2.84, 21.51], [3.4, 3.96, 22.11], [1.13, 0.55, 22.8], [3.4, 1.7, 23.46], [1.13, 2.82, 24.11], [3.4, 3.96, 24.65], [1.13, 0.56, 25.46], [3.4, 1.69, 26.0], [7.92, 1.69, 2.2], [5.66, 0.56, 2.74], [7.92, 3.96, 3.55], [5.66, 2.82, 4.09], [7.92, 1.7, 4.74], [5.66, 0.55, 5.4], [7.92, 3.96, 6.09], [5.66, 2.84, 6.7], [7.92, 1.69, 7.39], [5.66, 0.57, 8.02], [7.92, 3.98, 8.68], [5.66, 2.82, 9.35], [7.94, 1.71, 10.01], [5.66, 0.57, 10.54], [7.91, 3.97, 11.34], [5.66, 2.84, 11.89], [7.89, 1.76, 12.73], [5.66, 0.51, 12.97], [8.04, 3.96, 14.1], [5.66, 0.51, 15.23], [7.89, 1.76, 15.47], [5.66, 2.84, 16.31], [7.91, 3.96, 16.86], [5.66, 0.57, 17.66], [7.93, 1.71, 18.19], [5.66, 2.82, 18.85], [7.92, 3.97, 19.52], [5.66, 0.57, 20.18], [7.92, 1.69, 20.82], [5.66, 2.84, 21.5], [7.92, 3.96, 22.11], [5.66, 0.55, 22.8], [7.92, 1.7, 23.46], [5.66, 2.82, 24.11], [7.92, 3.96, 24.65], [5.66, 0.56, 25.46], [7.92, 1.69, 26.0], [7.92, 6.21, 2.2], [5.66, 5.08, 2.74], [7.92, 8.47, 3.55], [5.66, 7.34, 4.09], [7.92, 6.22, 4.74], [5.66, 5.07, 5.4], [7.92, 8.47, 6.09], [5.66, 7.35, 6.69], [7.92, 6.2, 7.39], [5.66, 5.09, 8.01], [7.92, 8.49, 8.68], [5.66, 7.34, 9.35], [7.93, 6.22, 10.01], [5.66, 5.09, 10.54], [7.92, 8.48, 11.34], [5.66, 7.35, 11.88], [7.91, 6.31, 12.75], [5.66, 5.06, 12.99], [7.92, 8.54, 14.1], [5.66, 5.06, 15.21], [7.91, 6.31, 15.45], [5.66, 7.35, 16.32], [7.92, 8.48, 16.86], [5.66, 5.09, 17.66], [7.93, 6.22, 18.19], [5.66, 7.34, 18.86], [7.92, 8.49, 19.52], [5.66, 5.09, 20.19], [7.92, 6.2, 20.81], [5.66, 7.35, 21.51], [7.92, 8.47, 22.11], [5.66, 5.07, 22.8], [7.92, 6.22, 23.46], [5.66, 7.34, 24.11], [7.92, 8.47, 24.65], [5.66, 5.08, 25.46], [7.92, 6.21, 26.0], [12.45, 6.21, 2.2], [10.19, 5.08, 2.74], [12.45, 8.47, 3.55], [10.19, 7.34, 4.09], [12.45, 6.22, 4.74], [10.19, 5.07, 5.4], [12.45, 8.47, 6.09], [10.19, 7.36, 6.7], [12.45, 6.2, 7.39], [10.19, 5.09, 8.02], [12.45, 8.49, 8.68], [10.19, 7.34, 9.35], [12.45, 6.22, 10.01], [10.19, 5.08, 10.53], [12.45, 8.48, 11.34], [10.19, 7.36, 11.88], [12.46, 6.31, 12.75], [10.19, 5.1, 12.96], [12.45, 8.54, 14.1], [10.19, 5.1, 15.24], [12.46, 6.31, 15.45], [10.19, 7.36, 16.32], [12.45, 8.48, 16.86], [10.19, 5.08, 17.67], [12.45, 6.22, 18.19], [10.19, 7.34, 18.85], [12.45, 8.49, 19.52], [10.19, 5.08, 20.18], [12.45, 6.2, 20.81], [10.19, 7.36, 21.5], [12.45, 8.47, 22.11], [10.19, 5.07, 22.8], [12.45, 6.22, 23.46], [10.19, 7.34, 24.11], [12.45, 8.47, 24.65], [10.19, 5.08, 25.46], [12.45, 6.21, 26.0], [1.13, 3.16, 14.1]], "top_of_the_easiest_route_A": [[1.13, 0.52, 0.0], [3.4, 4.01, 1.13], [1.13, 2.73, 1.34], [1.13, 2.73, 26.86], [3.4, 4.01, 27.07], [5.66, 0.52, 0.0], [7.92, 4.01, 1.13], [5.66, 2.73, 1.34], [5.66, 2.73, 26.86], [7.92, 4.01, 27.07], [5.66, 5.03, 0.0], [7.92, 8.53, 1.13], [5.66, 7.25, 1.34], [5.66, 7.25, 26.86], [7.92, 8.53, 27.07], [10.19, 5.03, 0.0], [12.45, 8.53, 1.13], [10.19, 7.25, 1.34], [10.19, 7.25, 26.86], [12.45, 8.53, 27.07], [3.39, 1.7, 2.2], [1.13, 0.56, 2.74], [3.39, 3.96, 3.55], [1.12, 2.83, 4.09], [3.39, 1.71, 4.74], [1.12, 0.56, 5.4], [3.39, 3.97, 6.09], [1.12, 2.86, 6.7], [3.38, 1.71, 7.39], [1.12, 0.59, 8.01], [3.38, 3.99, 8.68], [1.12, 2.85, 9.35], [3.38, 1.73, 10.01], [1.11, 0.58, 10.52], [3.38, 4.01, 11.33], [1.1, 2.88, 11.88], [3.19, 1.9, 12.77], [1.14, 0.51, 12.95], [3.38, 4.03, 14.09], [1.2, 0.5, 15.27], [3.45, 1.75, 15.48], [1.17, 2.8, 16.33], [3.44, 3.93, 16.85], [1.16, 0.52, 17.68], [3.42, 1.67, 18.19], [1.15, 2.79, 18.87], [3.42, 3.94, 19.52], [1.14, 0.55, 20.2], [3.41, 1.66, 20.81], [1.14, 2.82, 21.51], [3.41, 3.94, 22.12], [1.14, 0.54, 22.8], [3.4, 1.69, 23.46], [1.14, 2.81, 24.12], [3.4, 3.95, 24.65], [1.14, 0.55, 25.46], [3.4, 1.69, 26.0], [7.92, 1.7, 2.2], [5.66, 0.56, 2.74], [7.92, 3.96, 3.55], [5.65, 2.83, 4.09], [7.92, 1.71, 4.74], [5.65, 0.56, 5.41], [7.91, 3.97, 6.09], [5.65, 2.85, 6.7], [7.91, 1.7, 7.38], [5.65, 0.59, 8.02], [7.91, 3.99, 8.68], [5.64, 2.85, 9.34], [7.9, 1.73, 10.02], [5.68, 0.59, 10.54], [7.89, 4.01, 11.36], [5.62, 2.88, 11.89], [8.01, 1.76, 12.63], [5.15, 0.73, 12.86], [7.92, 4.01, 14.1], [5.78, -0.57, 14.47], [8.02, 1.71, 15.63], [5.7, 2.82, 16.23], [7.95, 3.95, 16.86], [5.67, 0.54, 17.52], [7.94, 1.68, 18.19], [5.68, 2.78, 18.82], [7.94, 3.94, 19.52], [5.67, 0.55, 20.18], [7.93, 1.66, 20.82], [5.67, 2.82, 21.5], [7.93, 3.94, 22.12], [5.67, 0.54, 22.78], [7.93, 1.69, 23.46], [5.67, 2.81, 24.11], [7.93, 3.95, 24.65], [5.66, 0.55, 25.46], [7.93, 1.69, 26.0], [7.92, 6.21, 2.2], [5.66, 5.08, 2.74], [7.92, 8.48, 3.55], [5.65, 7.35, 4.09], [7.92, 6.23, 4.74], [5.65, 5.08, 5.4], [7.91, 8.49, 6.09], [5.65, 7.37, 6.69], [7.91, 6.22, 7.39], [5.65, 5.11, 8.02], [7.91, 8.51, 8.67], [5.64, 7.36, 9.34], [7.92, 6.25, 10.01], [5.64, 5.11, 10.54], [7.88, 8.48, 11.3], [5.65, 7.36, 11.87], [7.88, 6.29, 12.77], [5.65, 5.06, 12.98], [7.79, 8.5, 14.07], [5.66, 5.02, 15.23], [7.91, 6.27, 15.47], [5.68, 7.32, 16.32], [7.96, 8.46, 16.86], [5.68, 5.04, 17.66], [7.93, 6.19, 18.2], [5.68, 7.3, 18.87], [7.94, 8.47, 19.51], [5.67, 5.06, 20.19], [7.94, 6.19, 20.81], [5.67, 7.33, 21.5], [7.93, 8.46, 22.12], [5.67, 5.05, 22.79], [7.93, 6.21, 23.46], [5.67, 7.33, 24.11], [7.93, 8.47, 24.65], [5.66, 5.07, 25.46], [7.93, 6.21, 26.0], [12.45, 6.21, 2.2], [10.18, 5.08, 2.74], [12.44, 8.48, 3.55], [10.18, 7.35, 4.09], [12.44, 6.23, 4.74], [10.18, 5.08, 5.41], [12.44, 8.49, 6.09], [10.18, 7.37, 6.7], [12.44, 6.22, 7.39], [10.17, 5.11, 8.01], [12.44, 8.51, 8.68], [10.17, 7.36, 9.35], [12.42, 6.25, 10.01], [10.17, 5.13, 10.55], [12.44, 8.49, 11.36], [10.17, 7.42, 11.96], [12.47, 6.32, 12.77], [10.18, 5.07, 12.99], [12.71, 8.51, 14.11], [10.18, 4.99, 15.27], [12.5, 6.28, 15.48], [10.19, 7.24, 16.41], [12.46, 8.44, 16.87], [10.21, 5.03, 17.68], [12.47, 6.2, 18.2], [10.2, 7.32, 18.91], [12.46, 8.47, 19.52], [10.2, 5.06, 20.2], [12.47, 6.18, 20.82], [10.2, 7.34, 21.51], [12.46, 8.46, 22.12], [10.2, 5.06, 22.8], [12.46, 6.21, 23.46], [10.2, 7.33, 24.11], [12.46, 8.47, 24.65], [10.19, 5.07, 25.46], [12.46, 6.21, 26.0], [6.6, 1.51, 14.19]]}, "notes_on_the_results": {"doubts": ["For B as an interstitial, at the boundary: its route along [1-10] passes a form with an atom on another element's site, and such routes weren't sought systematically.", "For B as an interstitial, at the boundary: its route along [11-1] passes a form with an atom on another element's site, and such routes weren't sought systematically."]}, "run_times": ["search for forms and paths on the learned potential PET-MAD (169 atoms): 8,775 s on 16 vCPUs (AMD EPYC).", "r²SCAN relaxations of forms, paths and saddles in the DFT code, 13 runs (169 atoms): 16 to 388 s each on one H100.", "force constants on the learned potential PET-MAD, from which DFT's optimiser starts, 11 runs (169 atoms): 42 to 196 s each on 8 vCPUs (AMD EPYC, Intel Xeon).", "search for forms and paths on the learned potential PET-MAD, 11 runs (82 to 169 atoms): 2 to 1,677 s each on 8 vCPUs (AMD EPYC, Intel Xeon).", "r²SCAN single point, with a search for lower electronic states, in the DFT code, 15 runs (169 to 433 atoms): 40 to 69 s each on one H100.", "PBEsol stresses of the perfect crystal, for its lattice, in the DFT code (3 atoms): 20 s on 16 vCPUs (AMD EPYC).", "PBEsol single point, with a search for lower electronic states, in the DFT code, 5 runs (169 to 433 atoms): 21 to 35 s each on one H100.", "RPBE stresses of the perfect crystal, for its lattice, in the DFT code (3 atoms): 19 s on 16 vCPUs (AMD EPYC).", "RPBE single point, with a search for lower electronic states, in the DFT code, 5 runs (169 to 433 atoms): 20 to 32 s each on one H100.", "r²SCAN single point, with a search for lower electronic states, in the DFT code (168 atoms): 41 s on one H200.", "PBEsol single point, with a search for lower electronic states, in the DFT code (168 atoms): 19 s on one H200.", "RPBE single point, with a search for lower electronic states, in the DFT code (168 atoms): 21 s on one H200.", "r²SCAN relaxations of forms, paths and saddles in the DFT code, 3 runs (82 atoms): 178 to 256 s each on 8 vCPUs (AMD EPYC, AMD EPYC 9755).", "r²SCAN single point, with a search for lower electronic states, in the DFT code, 5 runs (81 to 82 atoms): 230 to 514 s each on 8 vCPUs (AMD EPYC, AMD EPYC 9755, Intel Xeon).", "PBEsol single point, with a search for lower electronic states, in the DFT code, 4 runs (81 to 82 atoms): 78 to 122 s each on 8 vCPUs (AMD EPYC, AMD EPYC 9755).", "RPBE single point, with a search for lower electronic states, in the DFT code, 4 runs (81 to 82 atoms): 99 to 152 s each on 8 vCPUs (AMD EPYC, AMD EPYC 9755, Intel Xeon 6975P-C).", "r²SCAN relaxation (82 atoms): 219 s on 8 vCPUs (Intel Xeon).", "rev-vdW-DF2 stresses of the perfect crystal, for its lattice, in the DFT code (3 atoms): 36 s on 16 vCPUs (Intel Xeon).", "rev-vdW-DF2 single point, with a search for lower electronic states, in the DFT code, 2 runs (81 to 82 atoms): 112 to 179 s each on 8 vCPUs (AMD EPYC, Intel Xeon).", "r²SCAN relaxation (433 atoms): 22 s on one H100.", "rev-vdW-DF2 single point, with a search for lower electronic states, in the DFT code, 2 runs (432 to 433 atoms): 22 to 34 s each on one H100."]}